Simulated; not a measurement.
{"film": "amorphous In–Zn oxide (In:Zn = 2:1)", "defect": "one H in an oxygen vacancy", "series": "Single H atoms in oxygen vacancies in amorphous In–Zn oxide (In:Zn = 2:1), from site to site", "method": "Plane-wave PAW DFT in our DFT code, at the one k-point (¼, ¼, ¼) and at the film's own fixed lattice. r²SCAN found the structures, with the middle of a smooth cutoff at 330 eV in the searches and then at 540 eV. HSE06, DD-PBE0 and HISS are single points at those structures, at 510 eV. DD-PBE0 has 1/ε∞ = 0.246 of exact exchange, by the film's calculated ε∞, and HISS is a double range-separated hybrid. An even number of electrons was relaxed without spin, and then tested for a lower magnetic state in r²SCAN, but in the hybrids only at saddles with a narrow gap. \"HSE06, relaxed\" is no single point, but has each structure converged again in HSE06. At each charge DFT relaxed starting structures about the site, and for a full shell that stayed there a learned potential proposed more. The lowest form at the site was taken, which needn't be the lowest in the cell. Where hops were searched, it then settled, step by step, into any lower minimum that it reaches with its electrons kept, either over less than 0.2 eV or, if that minimum is no hop away, by a way no higher than its lowest hop. Values are for the settled form unless they say otherwise. Only forms with the H on metal were searched, and a hydroxyl beside trapped electrons may lie lower. Further electrons count as the defect's if a metal within 4.2 Å of the H has a good share of them, so their trap may be a new bond beside it. Some starts at −1 moved metals or an O by 1 to 3 Å to make room for one, and how fast such a form arises is unknown. The learned potential followed up only the first round of those starts, and only where that gave a new or lower form. A hop moves an O or H by over 1.5 Å to another site, or changes what an H is bonded to. It keeps any trapped electrons at every minimum and saddle on its way, and in r²SCAN has a barrier back of at least 0.15 eV. Its barrier is r²SCAN's highest saddle over the start, with no zero-point energy or correction for images. Where it has several, those within 0.1 eV of that one were tested too, and some lower ones, as where its prefactor is large. Its rate adds the waiting time over any of them that lengthens the wait by a quarter or more in some method. An untested one may still be the slowest. A rate is along that one way, and counts no time in any minimum but the start. A hop's end may fall further. A single hop may be undone, so these aren't the activation energies of diffusion. Climbing-image nudged elastic bands (NEBs) ran towards the likeliest neighbouring minima. A saddle was sought at each hump, and any that converged was relaxed down both sides, until saddles, or NEBs with no hump, joined the two ends, or a few rounds had run. The lowest hops found are given, with each sort of end in turn. Rates are from harmonic transition-state theory with quantum modes and no thermal expansion, times Skodje and Truhlar's tunnelling factor for a parabolic barrier. A prefactor is one saddle's rate divided by exp(−barrier/kT), so it includes the zero-point energy, which the barrier leaves out. Every method's rate has r²SCAN's prefactor, in which any other mode within 15 cm⁻¹ of zero counts as 15. The modes are the whole cell's, at the lower cutoff. Structures and charges are r²SCAN's. In, Ga and Zn count as bonded to O within 2.65, 2.35 and 2.5 Å, and to H within 2.45, 2.2 and 2.25. A bond to O is broken or made if it passes that by 0.15 Å on both sides. Coordinates are in Å from the O, the vacant site, the H or the middle of two H.", "film's_making": "The film is modelled by 8 cubic, periodic and stoichiometric cells of 168 atoms, with no surface and no hydrogen of their own. A learned potential cooled each from a melt, at 30 K/ps from 1,900 to 700 K, at no pressure. Most compositions were cooled more slowly, but those like this one then tend to crystallise. r²SCAN relaxed the cells to zero pressure, though a cube keeps a shear stress of about 1 GPa, and aged them: it put a vacancy (neutral, and +2) or a proton at each O, or a hydride beside each metal atom, relaxed, undid that and relaxed again, and kept any form that was over 0.04 eV lower with no O–O or metal–metal bond. A wider search can still find lower ones. A sputtered or ALD film isn't made so, and its structure may differ.", "known_errors": "At 34 sites r²SCAN's search was repeated with twice the effort and another seed. Of their 50 lowest barriers, 37 stayed within 0.05 eV. The rest moved by a median of 24%, and three several-fold, mostly as the defect began in another form. At the full cutoff and with opposite finite differences, 12 hops' r²SCAN prefactors moved by 0.08 of a decade (root mean square; 20%), but the harmonic approximation itself wasn't tested. Converged again in cells eight times as large, in r²SCAN at the lower cutoff, 61 barriers moved by 0.10 eV (root mean square; 12% of their mean), and most where the defect rearranges the film widely. Nine more had saddles whose filled level lay over r²SCAN's conduction edge or within 0.3 eV of it, and at least four of those ionised. Even with their electrons kept at the defect, the nine fell by 25% on average (17% in HSE06 at those structures), and two by over 75%. At the same structures, 31 r²SCAN barriers differed in VASP by 0.05 eV (root mean square; 6%). Against the RPA at the same structures, 36 barriers of defects with H were on average 12% lower in r²SCAN, and 7 to 8% in HSE06 and DD-PBE0, while HISS's scattered by 12%. For 24 of bare vacancies, the root mean square difference was 5% in HSE06 and DD-PBE0, 10% in r²SCAN and 14% in HISS.", "lab_check": "We found no measured barrier or rate that is known to be this defect's, so these values are unchecked. Models of films' anneals and transistors' drift that were built on like calculations have missed their tests against measurements.", "cell": {"atoms": "In48 Zn24 O96", "side_Å": 13.05, "film's_density_g/cm³": 6.48}, "site": "cell 1, site 102 (In3), an O that was chosen at random, apart from its cell's others", "charges": [{"charge": "+1", "start": {"vacant_O_site_in_the_perfect_film": {"its_metals_(and_how_many_O_each_has)": "In at 2.06 Å (5 O), In at 2.07 Å (5 O), In at 2.11 Å (6 O)", "Bader_charge_e": -1.28, "electron's_potential_energy_over_the_mean_at_O_eV": 0.54}, "hydrogen_is": "H on metal", "hydrogen": [{"nearest_O_Å": 2.764, "its_metals": "In at 1.81 Å (4 O), In at 2.12 Å (4 O)", "Bader_charge_e": -0.41}]}, "search": "49 relaxations at neighbouring places, 33 NEBs and 41 saddles", "ionising": "It can give electrons to the conduction band, as it becomes a hydroxyl. In r²SCAN the lowest such way found has its top 1.06 eV over the start. That is only an upper bound, and has no rate, since the band lies well over its true edge at this k-point. That way is lower than any hop that was found at this charge, so in r²SCAN it would probably ionise first.", "hops": [{"hop": "H moves among the metals", "saddles_on_the_way": 1, "H_moves_Å": [3.27], "film's_change": {"furthest_move": "In by 0.58 Å", "move_over_0.5_Å": "1 In", "bonds_made": "2 In–O"}, "saddle": {"its_unstable_mode_moves_most": "H", "hydrogen": [{"nearest_O_Å": 2.507, "its_metals": "In at 1.97 Å (5 O)", "Bader_charge_e": -0.43}], "atoms_within_3.5_Å_of_the_moving_H_xyz": "H 0.00 0.00 0.00; In 1.78 -0.25 0.80; O 2.14 0.42 -1.24; O 0.67 0.91 2.42; In -0.85 1.44 -2.13; In -1.26 1.71 2.29; O 1.42 -2.04 2.08; O -3.03 -1.38 0.59; O 0.63 2.94 -1.64", "imaginary_wavenumber_cm⁻¹": 316}, "end": {"hydrogen_is": "H on metal", "hydrogen": [{"nearest_O_Å": 2.585, "its_metals": "In at 1.88 Å (5 O), In at 2.12 Å (5 O)", "Bader_charge_e": -0.44}]}, "end_over_the_start_eV": {"r²SCAN": 0.53, "HSE06": 0.61, "DD-PBE0": 0.61, "HISS": 0.66, "HSE06, relaxed": 0.62}, "barrier_eV": {"r²SCAN": 1.23, "HSE06": 1.43, "DD-PBE0": 1.43, "HISS": 1.65, "HSE06, relaxed": 1.41}, "barrier's_range_across_methods": {"eV": 0.41, "percent_of_their_mean": 29}, "zero-point_change_eV": -0.1, "rates": {"100 °C": {"prefactor_THz": 140.0, "log10_of_the_rate_per_second": {"r²SCAN": -2.5, "HSE06": -5.1, "DD-PBE0": -5.1, "HISS": -8.1, "HSE06, relaxed": -4.9}, "range_in_decades": 5.6, "H's_rate_over_D's": 1.8}, "250 °C": {"prefactor_THz": 80.0, "log10_of_the_rate_per_second": {"r²SCAN": 2.0, "HSE06": 0.2, "DD-PBE0": 0.2, "HISS": -1.9, "HSE06, relaxed": 0.4}, "range_in_decades": 4.0, "H's_rate_over_D's": 1.5}, "400 °C": {"prefactor_THz": 63.0, "log10_of_the_rate_per_second": {"r²SCAN": 4.6, "HSE06": 3.1, "DD-PBE0": 3.1, "HISS": 1.5, "HSE06, relaxed": 3.3}, "range_in_decades": 3.1, "H's_rate_over_D's": 1.4}}}, {"hop": "H moves among the metals", "saddles_on_the_way": 1, "H_moves_Å": [4.19], "film's_change": {"furthest_move": "Zn by 0.77 Å", "move_over_0.5_Å": "1 Zn and 1 O", "bonds_broken": "1 Zn–O", "bonds_made": "3 In–O"}, "saddle": {"its_unstable_mode_moves_most": "H", "hydrogen": [{"nearest_O_Å": 2.53, "its_metals": "Zn at 1.65 Å (3 O), In at 2.39 Å (4 O)", "Bader_charge_e": -0.4}], "atoms_within_3.5_Å_of_the_moving_H_xyz": "H 0.00 0.00 0.00; Zn 0.30 -0.42 -1.57; In -0.94 2.17 -0.36; O -0.24 1.39 -2.10; O 2.01 1.20 1.14; O -2.10 -1.82 0.28; O -0.73 -2.09 -2.11; O -2.86 1.30 -0.02; In -0.65 -3.26 -0.23; In 3.37 -0.01 0.14; O 1.85 -1.19 -2.58; In -3.15 -0.67 -1.10", "imaginary_wavenumber_cm⁻¹": 126}, "end": {"hydrogen_is": "H on metal", "hydrogen": [{"nearest_O_Å": 2.695, "its_metals": "Zn at 1.66 Å (3 O), In at 2.08 Å (5 O)", "Bader_charge_e": -0.43}]}, "end_over_the_start_eV": {"r²SCAN": 0.87, "HSE06": 1.02, "DD-PBE0": 1.02, "HISS": 1.15, "HSE06, relaxed": 1.03}, "barrier_eV": {"r²SCAN": 1.24, "HSE06": 1.39, "DD-PBE0": 1.39, "HISS": 1.55, "HSE06, relaxed": 1.39}, "barrier's_range_across_methods": {"eV": 0.31, "percent_of_their_mean": 23}, "zero-point_change_eV": -0.06, "rates": {"100 °C": {"prefactor_THz": 19.0, "log10_of_the_rate_per_second": {"r²SCAN": -3.4, "HSE06": -5.5, "DD-PBE0": -5.4, "HISS": -7.7, "HSE06, relaxed": -5.5}, "range_in_decades": 4.2, "H's_rate_over_D's": 1.2}, "250 °C": {"prefactor_THz": 15.0, "log10_of_the_rate_per_second": {"r²SCAN": 1.2, "HSE06": -0.2, "DD-PBE0": -0.2, "HISS": -1.8, "HSE06, relaxed": -0.2}, "range_in_decades": 3.0, "H's_rate_over_D's": 1.2}, "400 °C": {"prefactor_THz": 13.0, "log10_of_the_rate_per_second": {"r²SCAN": 3.8, "HSE06": 2.7, "DD-PBE0": 2.7, "HISS": 1.5, "HSE06, relaxed": 2.7}, "range_in_decades": 2.4, "H's_rate_over_D's": 1.1}}}, {"hop": "from H on metal to a hydroxyl", "saddles_on_the_way": 3, "H_moves_Å": [1.7], "film's_change": {"furthest_move": "In by 1.85 Å", "move_over_0.5_Å": "2 In and 2 O", "bonds_broken": "4 In–O and 3 Zn–O", "bonds_made": "2 In–O and 2 Zn–O"}, "saddle": {"its_unstable_mode_moves_most": "H", "hydrogen": [{"nearest_O_Å": 1.499, "its_metals": "In at 2.06 Å (4 O), In at 2.13 Å (4 O)", "Bader_charge_e": -0.12}], "atoms_within_3.5_Å_of_the_moving_H_xyz": "H 0.00 0.00 0.00; O -0.19 1.15 0.94; In -1.33 -1.57 0.01; In 0.53 -0.44 -2.01; In 0.19 -0.23 2.56; Zn -2.04 1.74 0.39; O 2.04 1.05 -1.51; O -2.84 -0.09 -0.11; In 1.80 2.24 0.39; O -1.50 -1.49 -2.11; O -0.74 1.15 -2.71; O -1.76 -1.06 2.32; O 1.78 -1.53 2.26; O 0.46 3.36 -0.76", "imaginary_wavenumber_cm⁻¹": 1192}, "end": {"hydrogen_is": "a hydroxyl", "hydrogen": [{"nearest_O_Å": 0.976, "next_O_Å": 2.69, "between_those_O_Å": 3.04, "nearest_O's_metals": "Zn at 2.19 Å (4 O), In at 2.25 Å (5 O), In at 2.54 Å (6 O)", "Bader_charge_e": 0.51}], "trapped_electrons": {"of_the_highest_filled_level": "In with 4 O has 16% (and gains 0.58 e), In with 4 O has 13% (and gains 0.46 e)", "closest_of_those_metals": "In–In at 2.80 Å, against 3.18 in the perfect film"}}, "end_over_the_start_eV": {"r²SCAN": 0.42, "HSE06": 0.23, "DD-PBE0": 0.24, "HISS": 0.18, "HSE06, relaxed": 0.21}, "barrier_eV": {"r²SCAN": 1.36, "HSE06": 1.32, "DD-PBE0": 1.33, "HISS": 1.38, "HSE06, relaxed": 1.33}, "barrier's_range_across_methods": {"eV": 0.07, "percent_of_their_mean": 5}, "zero-point_change_eV": 0.0, "rates": {"100 °C": {"prefactor_THz": 4.3, "log10_of_the_rate_per_second": {"r²SCAN": -5.7, "HSE06": -5.1, "DD-PBE0": -5.3, "HISS": -6.0, "HSE06, relaxed": -5.3}, "range_in_decades": 0.9, "H's_rate_over_D's": 3.0}, "250 °C": {"prefactor_THz": 2.2, "log10_of_the_rate_per_second": {"r²SCAN": -0.7, "HSE06": -0.3, "DD-PBE0": -0.5, "HISS": -1.0, "HSE06, relaxed": -0.4}, "range_in_decades": 0.6, "H's_rate_over_D's": 2.0}, "400 °C": {"prefactor_THz": 1.7, "log10_of_the_rate_per_second": {"r²SCAN": 2.1, "HSE06": 2.4, "DD-PBE0": 2.3, "HISS": 1.9, "HSE06, relaxed": 2.3}, "range_in_decades": 0.5, "H's_rate_over_D's": 1.7}}}]}], "note_on_the_runs": "A run of rough relaxations has up to four, with the time of all and the steps of the longest.", "run_times": ["rough r²SCAN relaxations of a search, in our DFT code, 9 runs (168 atoms): 394 to 675 s each on 4 vCPUs (AMD EPYC).", "rough r²SCAN bands, with their saddles and descents, in our DFT code, 33 runs (168 atoms): 104 to 1,316 s each on 8 vCPUs (AMD EPYC, Intel Xeon).", "rough r²SCAN relaxations of a search, in our DFT code, 9 runs (168 atoms): 262 to 449 s each on 8 vCPUs (AMD EPYC, Intel Xeon).", "r²SCAN saddle search and single point, in our DFT code, 4 runs (168 atoms): 187 to 258 s each on 8 vCPUs (AMD EPYC).", "single points in HSE06, DD-PBE0, HISS, with the search for lower states, in our DFT code, 6 runs (168 atoms): 37 to 101 s each on one H200.", "HSE06 saddle search and single point, in our DFT code, 3 runs (168 atoms): 34 to 51 s each on one H200.", "r²SCAN relaxation and single point, in our DFT code, 3 runs (168 atoms): 146 to 206 s each on 8 vCPUs (AMD EPYC).", "HSE06 relaxation and single point, in our DFT code, 3 runs (168 atoms): 20 to 26 s each on one H200.", "the whole cell's rough r²SCAN force constants, by finite differences, in our DFT code, 4 runs (168 atoms): 168 to 216 s each on one H200."]}